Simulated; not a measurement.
{"formula": "NaGdPdO3", "space_group": "C2/m", "property": "magnetic ground state among collinear orders", "method": {"name": "r²SCAN", "program": "dft", "known_error": "On compounds whose moments are Gd's in our tests, it told rightly whether a magnet has a net moment or is an antiferromagnet in 74 of 88, and gave a net moment to 14 of the 68 antiferromagnets. Its competing phases and elements may have used any of our builds. Put on one zero, their energies agreed within 0.13 meV per atom in nine of ten, but about one magnetic run in fifty ended in another state."}, "notes": ["The moments are spins alone, and a site's is that within a sphere whose radius is about 0.4 of its atom's shortest bond."], "caution": "Some of these results are doubtful; see the notes after them.", "values": {"magnetic_order": "antiferromagnetic", "kind_of_order_is_decided_in_this_method": true, "net_moment_μB_per_formula_unit": 0.0, "site_moments_μB": {"Gd": [6.84, -6.84]}, "list_of_orders": [{"order": "spins opposed in all of the Gd–Gd pairs at 3.64 Å, all at 3.73 Å, none at 5.76 Å and all at 6.67 Å", "energy_meV_per_magnetic_atom": -2.2}, {"order": "the ground state's order (spins opposed in all of the Gd–Gd pairs at 3.64 Å, all at 3.73 Å, all at 5.76 Å and none at 6.67 Å)", "energy_meV_per_magnetic_atom": -2.2}, {"order": "spins opposed in half of the Gd–Gd pairs at 3.64 Å, all at 3.73 Å, half at 5.76 Å and all at 6.67 Å", "energy_meV_per_magnetic_atom": -2.0}, {"order": "spins opposed in half of the Gd–Gd pairs at 3.64 Å, all at 3.73 Å, half at 5.76 Å and none at 6.67 Å", "energy_meV_per_magnetic_atom": -2.0}, {"order": "parallel spins", "energy_meV_per_magnetic_atom": 0}]}, "structure": {"cell": {"a": 12.859, "b": 3.879, "c": 6.671, "beta": 105.58}, "sites": [["Na", "4i", 0.1514, 0, 0.0739], ["Gd", "4i", 0.1503, 0, 0.5866], ["Pd", "4i", 0.4965, 0, 0.758], ["O", "4i", 0.0049, 0, 0.2869], ["O", "4i", 0.3306, 0, 0.6483], ["O", "4i", 0.3402, 0, 0.1951]], "relaxed_in": "r²SCAN", "starting_structure": "a guess, made by putting other elements into a structure that a learned potential had relaxed, and scaling its cell"}, "ground_state": {"method": "r²SCAN", "program": "dft", "energy_above_hull_meV_per_atom": 57}, "notes_on_the_results": {"notes": ["By their coarse meshes of k-points, the list's energies can be several meV off.", "Spins are opposed in all of the Gd–Gd pairs at 3.64 Å and in all at 3.73 Å. The spins form alternating (100) layers, 2.5 to 3.7 Å apart.", "This is the lowest state found from 12 collinear starts. The list's distances and energies, per Gd, are from rougher runs with fewer k-points, on the structure relaxed from parallel spins. With the full k-points, and relaxed only where that promised a gain, this state lies 2.2 meV per Gd below parallel spins. Relaxing this order promised next to no gain, so its structure is the one to which the parallel start relaxed. The list leaves out further states, from −1.9 up.", "At its size, the gap in r²SCAN is typically 20 to 40% too narrow, by our tests, and can be under half the real one."]}}